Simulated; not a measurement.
{"series": "Adsorption of PH3 on the H-ended close-packed faces of group IV", "what_changes": "the crystal", "about": "These values are gathered from the members' own records, and the series may have further members that aren't given here. A pair of members is compared in the methods that have both. The methods disagree on it if two put it in opposite orders, each by more than any stated margin, and it's otherwise too close to tell if one is within that margin. Signs are counted likewise. A percentage is null where the mean size is within the margin. Agreement between methods doesn't show that they're right.", "quantities": [{"quantity": "adsorption energy, in eV", "methods_and_checks": ["Plane-wave PAW DFT, with one adsorbate in a periodic slab's cell. A learned potential proposed the poses, r²SCAN+rVV10 relaxed the best, and the other functionals took its lowest structure, which they relaxed again on metals and left as it was elsewhere, so another form may be lower in them. Each value is for the lowest structure found in which the adsorbate stays whole, counted from the clean slab and the free adsorbate, and is negative for binding. A member that reacted in every start, or in effect in its lowest structure, is missing. Reactions weren't searched for and no barrier was calculated, so a member with no remark on a lower product may be only metastable too. Members can also differ in their cell, as each one's coverage shows, and unlike surfaces in their slab's thickness and in how fully they're ended."], "members": [{"member": "diamond(111), with one H on each top C atom", "note": "1.1 per nm²; no bond to the surface; its class is unchecked against measurements", "r²SCAN+rVV10": -0.17, "rev-vdW-DF2": -0.15, "RPBE-D3": -0.16, "HSE06-D3": -0.2, "ωB97M-V": -0.2}, {"member": "4H-SiC(000-1), with one H on each top C atom", "note": "1.0 per nm²; no bond to the surface; its class is unchecked against measurements", "r²SCAN+rVV10": -0.15, "rev-vdW-DF2": -0.16, "RPBE-D3": -0.19, "HSE06-D3": -0.24, "ωB97M-V": -0.19}, {"member": "4H-SiC(0001), with one H on each top Si atom", "note": "1.0 per nm²; no bond to the surface; its class is unchecked against measurements", "r²SCAN+rVV10": -0.12, "rev-vdW-DF2": -0.13, "RPBE-D3": -0.15, "HSE06-D3": -0.2, "ωB97M-V": -0.16}, {"member": "Si(111), with one H on each top Si atom", "note": "0.9 per nm²; no bond to the surface; its class is unchecked against measurements", "r²SCAN+rVV10": -0.12, "rev-vdW-DF2": -0.14, "RPBE-D3": -0.14, "HSE06-D3": -0.2, "ωB97M-V": -0.16}, {"member": "Ge(111), with one H on each top Ge atom", "note": "0.8 per nm²; no bond to the surface; its class is unchecked against measurements", "r²SCAN+rVV10": -0.13, "rev-vdW-DF2": -0.13, "RPBE-D3": -0.14, "HSE06-D3": -0.22, "ωB97M-V": -0.17}], "agreement": {"margin": 0.05, "all methods": {"on_each_member's_sign": {"agree": 5, "disagree": 0}, "on_each_pair's_order": {"agree": 0, "disagree": 0, "too_close_to_tell": 10}}, "rev-vdW-DF2 against r²SCAN+rVV10": {"on_each_member's_sign": {"agree": 5, "disagree": 0}, "on_each_pair's_order": {"agree": 0, "disagree": 0, "too_close_to_tell": 10}, "mean_difference": -0.004, "mean_absolute_difference_as_percent_of_the_mean_size": 8.7, "mean_absolute_difference_in_changes_between_members_as_percent_of_their_mean_size": null}, "RPBE-D3 against r²SCAN+rVV10": {"on_each_member's_sign": {"agree": 5, "disagree": 0}, "on_each_pair's_order": {"agree": 0, "disagree": 0, "too_close_to_tell": 10}, "mean_difference": -0.018, "mean_absolute_difference_as_percent_of_the_mean_size": 15.9, "mean_absolute_difference_in_changes_between_members_as_percent_of_their_mean_size": null}, "HSE06-D3 against r²SCAN+rVV10": {"on_each_member's_sign": {"agree": 5, "disagree": 0}, "on_each_pair's_order": {"agree": 0, "disagree": 0, "too_close_to_tell": 10}, "mean_difference": -0.074, "mean_absolute_difference_as_percent_of_the_mean_size": 53.6, "mean_absolute_difference_in_changes_between_members_as_percent_of_their_mean_size": null}, "ωB97M-V against r²SCAN+rVV10": {"on_each_member's_sign": {"agree": 5, "disagree": 0}, "on_each_pair's_order": {"agree": 0, "disagree": 0, "too_close_to_tell": 10}, "mean_difference": -0.038, "mean_absolute_difference_as_percent_of_the_mean_size": 27.5, "mean_absolute_difference_in_changes_between_members_as_percent_of_their_mean_size": null}}}]}